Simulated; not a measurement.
{"material": "P3₁21 Te(10-10) on Fd-3m La₂Zr₂O₇(110)", "family": "junctions of semiconductors and insulators", "design": {"substrate": "La2Zr2O7", "film": "Te", "fit": 1}, "method": "One abrupt interface between two stoichiometric slabs in vacuum, at 0 K, with the film strained to the substrate. Indices are on the axes of each space group's standard setting. Each crystal was relaxed beforehand in r²SCAN+rVV10 in VASP. The learned potential PET-MAD ranked its faces and endings, and with D3 chose the arrangement, and but for magnetic metals and some other magnets set the film's thinning and inner displacements and each slab's far face, which DFT holds as they are. r²SCAN+rVV10 in our DFT code (PAW, 480 eV, dipole correction) relaxed up to 6 Å on each side of the interface, and the same atoms of each slab alone, for up to three pairs of endings. The values are those of the pair with the highest work of separation less the cost of its two cuts, which is the potential's less what the bare slabs gain in DFT. Band edges are those of the unstrained bulk crystals in HSE06, plus any spin–orbit shift from r²SCAN in VASP, lined up by the atoms' potentials in each slab's middle, and followed to the interface along any field there.", "check_against_measurements": {"summary": "The valence offsets were compared with published measurements on 103 pairs, whatever face was measured, and the conduction offsets on 40, many of them derived from measured gaps. They were 0.91 and 0.93 eV off (root mean square). Half of the valence offsets were within 0.38 eV, but 19 missed by over 1 eV, and the worst by 3.9 eV. Sorted afterwards, those with a face that is said to be made neutral by a partly filled plane, or with a warning of a field, did no better than predicting no change, and those with a gap of over 6 eV were about 1.2 eV off. The work and the dipole are unchecked. About a fifth of the library was added after this comparison: most of its magnets, ordered alloys and semimetals, every crystal of over 24 atoms, and those with Pr, Nd or a noble gas.", "properties": {"valence offset": {"bar": "missed, with a mean error in a change of 0.92 eV, against a bar of 0.35 and 1.76 for predicting no change", "least_change_taken_as_resolved": "0.95 eV"}, "conduction offset": {"bar": "missed, with a mean error in a change of 0.70 eV, against a bar of 0.35 and 1.42 for predicting no change", "least_change_taken_as_resolved": "0.95 eV"}}}, "known_limit": "Our DFT code often warns that a k-mesh, which is shifted off Γ, lacks the crystal's symmetry. For 107 bulk crystals with that warning, the HSE06 gaps were within 0.1 eV of VASP's. Its effect on the slabs is untested.", "warnings": ["Nothing tests how far the two crystals would react in time, or whether this interface could be grown. Other faces, endings or oxygen contents can give very different values."], "caution": "Some of these results are doubtful; see the notes after them.", "substrate": {"formula": "La2Zr2O7", "space_group": "Fd-3m", "lattice_lengths_A": [10.784, 10.784, 10.784], "face": "(110)", "cells_in_the_ending": 1, "outer_planes_before_relaxing": "O₂, LaZr at 0.3 Å, O₂ at 0.7 Å, La₂Zr₂O₆ at 2.2 Å (the cut goes through a plane of O₄, and leaves it partly filled, with O₂)", "on_the_relaxed_bare_face": "each element's outermost atom lies at a depth of 0.0 Å for O, 0.2 Å for La and 0.3 Å for Zr", "hse06_gap_eV": 5.55, "r2scan_rvv10_gap_without_spin_orbit_coupling_eV": 4.49, "spin_orbit_coupling_included": true, "bare_ionisation_energy_eV": 6.64, "bare_electron_affinity_eV": 1.1}, "film": {"formula": "Te", "space_group": "P3_121", "lattice_lengths_A": [4.467, 4.467, 5.95], "face": "(10-10)", "cells_in_the_ending": 1, "outer_planes_before_relaxing": "Te, Te at 1.0 Å, Te at 2.1 Å", "note": "The lattice lengths are the unstrained crystal's, and the bare levels the strained film's.", "hse06_gap_eV": 0.41, "r2scan_rvv10_gap_without_spin_orbit_coupling_eV": 0.34, "spin_orbit_coupling_included": true, "bare_ionisation_energy_eV": 4.76, "bare_electron_affinity_eV": 4.34}, "fit": "3 cells of Te(10-10) on 1 of La₂Zr₂O₇(110), with [1-21-3] along [1-10], in 82.2 Å² and 164 atoms; the film is strained by +4.6% and −1.4% in the plane and −2.9% along its normal", "values": {"valence_offset_eV": 2.04, "conduction_offset_eV": -3.09, "work_of_separation_J_per_m2": 0.29, "shortest_distance_across_A": 2.82, "interface_dipole_eV": 0.15, "alignment": "straddling (type I), with the lower conduction edge in Te and the higher valence edge in Te"}, "standard_errors": {}, "definitions": {"valence_offset_eV": "The film's valence edge less the substrate's.", "conduction_offset_eV": "The film's conduction edge less the substrate's.", "work_of_separation_J_per_m2": "The energy to part the interface into two relaxed slabs, with the film still strained.", "shortest_distance_across_A": "The shortest distance between an atom of the substrate and one of the film.", "interface_dipole_eV": "How far joining raises the film's levels against the substrate's, from where a common vacuum level puts them."}, "search": ["the learned potential PET-MAD, with D3's dispersion, relaxed 32 placings, and has a work of separation of 0.38 J/m² for this one", "La₂Zr₂O₇ ends, before relaxing and in one cell of its face, in O₂, LaZr at 0.3 Å, O₂ at 0.7 Å, La₂Zr₂O₆ at 2.2 Å (the cut goes through a plane of O₄, and leaves it partly filled, with O₂)", "Te ends, before relaxing and in one cell of its face, in Te, Te at 1.0 Å, Te at 2.1 Å", "Te is chiral, and the search may have laid it in either hand"], "other_endings": [], "bonding": "shortest distance across 2.82 Å (Te–O, the film's atom first); contacts within 1.17 times their covalent radii and 0.7 Å of both atoms' shortest: Te–Zr 1.2 per nm² at 2.99 Å, Te–La 2.4 per nm² at 3.65–3.74 Å", "structure": {"cell_A": [[7.625, 0.0, 0.0], [0.0, 10.784, 0.0], [0.0, 0.0, 56.0]], "symbols": "O O La Zr O O La La Zr Zr O O O O O O O O O O La La Zr Zr O O O O La La Zr Zr O O O O O O O O O O La La Zr Zr O O O O La La Zr Zr O O O O O O O O O O La La Zr Zr O O O O La La Zr Zr O O O O O O O O O O La La Zr Zr O O O O La La Zr Zr O O O O O O O O La Zr O O Te Te Te Te Te Te Te Te Te Te Te Te Te Te Te Te Te Te Te Te Te Te Te Te Te Te Te Te Te Te Te Te Te Te Te Te Te Te Te Te Te Te Te Te Te Te Te Te Te Te Te Te Te Te", "substrate_atoms": 110, "positions_from_the_learned_potential_A": [[5.93, 8.13, 6.8], [1.7, 8.14, 6.79], [3.81, 9.62, 7.02], [7.62, 9.26, 7.12], [1.49, 0.01, 7.35], [6.13, 0.01, 7.35], [1.93, 6.74, 8.8], [5.7, 6.74, 8.79], [1.81, 1.2, 8.96], [5.82, 1.2, 8.96], [3.81, 8.34, 8.83], [0.0, 5.55, 8.95], [0.0, 2.13, 8.89], [3.81, 0.68, 8.67], [0.0, 8.57, 8.95], [3.81, 5.23, 8.88], [1.6, 10.75, 10.49], [2.25, 2.71, 10.34], [5.37, 2.71, 10.34], [6.03, 10.75, 10.49], [7.62, 4.05, 10.64], [3.81, 9.31, 10.88], [7.62, 9.36, 10.87], [3.81, 4.12, 10.65], [6.03, 8.11, 11.12], [5.38, 5.39, 11.16], [2.24, 5.39, 11.15], [1.6, 8.11, 11.13], [5.72, 1.35, 12.69], [1.91, 1.35, 12.69], [5.72, 6.74, 12.69], [1.91, 6.74, 12.69], [0.0, 2.7, 12.69], [3.81, 0.0, 12.69], [3.81, 7.63, 12.69], [0.0, 5.85, 12.69], [3.81, 3.16, 12.69], [0.0, 10.32, 12.69], [5.39, 5.39, 14.26], [6.05, 8.09, 14.26], [1.58, 8.09, 14.26], [2.23, 5.39, 14.26], [3.81, 9.44, 14.59], [0.0, 4.04, 14.59], [3.81, 4.04, 14.59], [0.0, 9.44, 14.59], [2.23, 2.7, 14.92], [1.58, 0.0, 14.92], [6.05, 0.0, 14.92], [5.39, 2.7, 14.92], [1.91, 6.74, 16.5], [5.72, 6.74, 16.5], [1.91, 1.35, 16.5], [5.72, 1.35, 16.5], [3.81, 8.09, 16.5], [0.0, 5.39, 16.5], [0.0, 2.23, 16.5], [3.81, 0.46, 16.5], [0.0, 8.55, 16.5], [3.81, 4.93, 16.5], [1.58, 0.0, 18.08], [2.23, 2.7, 18.08], [5.39, 2.7, 18.08], [6.05, 0.0, 18.08], [0.0, 4.04, 18.4], [3.81, 9.44, 18.4], [0.0, 9.44, 18.4], [3.81, 4.04, 18.4], [6.05, 8.09, 18.73], [5.39, 5.39, 18.73], [2.23, 5.39, 18.73], [1.58, 8.09, 18.73], [5.72, 1.35, 20.31], [1.91, 1.35, 20.31], [5.72, 6.74, 20.31], [1.91, 6.74, 20.31], [0.0, 2.7, 20.31], [3.81, 0.0, 20.31], [3.81, 7.63, 20.31], [0.0, 5.85, 20.31], [3.81, 3.16, 20.31], [0.0, 10.32, 20.31], [5.38, 5.39, 21.83], [6.03, 8.11, 21.86], [1.59, 8.12, 21.83], [2.25, 5.39, 21.84], [3.79, 9.32, 22.14], [0.01, 4.05, 22.37], [3.81, 4.12, 22.36], [0.0, 9.35, 22.16], [2.25, 2.71, 22.64], [1.61, 10.75, 22.5], [6.01, 10.75, 22.5], [5.38, 2.71, 22.63], [1.94, 6.7, 24.3], [5.7, 6.75, 24.16], [1.81, 1.2, 24.03], [5.8, 1.21, 24.02], [3.78, 8.27, 24.11], [0.01, 5.51, 24.08], [7.62, 2.14, 24.09], [3.81, 0.68, 24.32], [0.03, 8.53, 24.04], [3.82, 5.19, 24.13], [1.47, 10.78, 25.62], [6.17, 10.77, 25.59], [3.8, 9.57, 26.03], [0.0, 9.29, 25.89], [5.87, 8.1, 26.07], [1.76, 8.15, 26.16], [2.46, 8.0, 49.21], [3.2, 10.55, 48.34], [5.87, 10.36, 47.27], [1.24, 9.78, 45.41], [4.5, 8.78, 44.45], [4.64, 1.39, 43.45], [2.53, 7.98, 41.68], [3.23, 10.57, 40.69], [5.92, 10.38, 39.7], [1.26, 9.78, 37.92], [4.5, 8.78, 36.93], [4.64, 1.39, 35.94], [2.53, 7.98, 34.16], [3.23, 10.57, 33.18], [5.91, 10.38, 32.22], [1.35, 9.87, 30.47], [4.42, 8.81, 29.43], [4.58, 1.52, 28.32], [5.0, 4.4, 49.21], [5.74, 6.95, 48.34], [0.79, 6.76, 47.27], [3.78, 6.18, 45.41], [7.04, 5.18, 44.45], [7.19, 8.58, 43.45], [5.07, 4.39, 41.68], [5.77, 6.98, 40.69], [0.83, 6.78, 39.7], [3.8, 6.18, 37.92], [7.04, 5.18, 36.93], [7.19, 8.58, 35.94], [5.07, 4.39, 34.16], [5.77, 6.98, 33.18], [0.83, 6.77, 32.22], [3.75, 6.14, 30.26], [7.03, 5.12, 29.25], [7.21, 8.51, 28.75], [7.54, 0.81, 49.21], [0.66, 3.36, 48.34], [3.33, 3.17, 47.27], [6.33, 2.59, 45.41], [1.96, 1.59, 44.45], [2.1, 4.99, 43.45], [7.61, 0.79, 41.68], [0.69, 3.38, 40.69], [3.37, 3.19, 39.7], [6.34, 2.59, 37.92], [1.96, 1.59, 36.93], [2.1, 4.99, 35.94], [7.61, 0.79, 34.16], [0.69, 3.38, 33.18], [3.37, 3.19, 32.19], [6.41, 2.55, 30.29], [1.95, 1.65, 29.28], [2.05, 4.96, 28.31]], "relaxed_positions_A": [[5.93, 8.13, 6.8], [1.7, 8.14, 6.79], [3.81, 9.62, 7.02], [7.62, 9.26, 7.12], [1.49, 0.01, 7.35], [6.13, 0.01, 7.35], [1.93, 6.74, 8.8], [5.7, 6.74, 8.79], [1.81, 1.2, 8.96], [5.82, 1.2, 8.96], [3.81, 8.34, 8.83], [0.0, 5.55, 8.95], [0.0, 2.13, 8.89], [3.81, 0.68, 8.67], [0.0, 8.57, 8.95], [3.81, 5.23, 8.88], [1.6, 10.75, 10.49], [2.25, 2.71, 10.34], [5.37, 2.71, 10.34], [6.03, 10.75, 10.49], [7.62, 4.05, 10.64], [3.81, 9.31, 10.88], [7.62, 9.36, 10.87], [3.81, 4.12, 10.65], [6.03, 8.11, 11.12], [5.38, 5.39, 11.16], [2.24, 5.39, 11.15], [1.6, 8.11, 11.13], [5.72, 1.35, 12.69], [1.91, 1.35, 12.69], [5.72, 6.74, 12.69], [1.91, 6.74, 12.69], [0.0, 2.7, 12.69], [3.81, 0.0, 12.69], [3.81, 7.63, 12.69], [0.0, 5.85, 12.69], [3.81, 3.16, 12.69], [0.0, 10.32, 12.69], [5.39, 5.39, 14.26], [6.05, 8.09, 14.26], [1.58, 8.09, 14.26], [2.23, 5.39, 14.26], [3.81, 9.44, 14.59], [0.0, 4.04, 14.59], [3.81, 4.04, 14.59], [0.0, 9.44, 14.59], [2.23, 2.7, 14.92], [1.58, 0.0, 14.92], [6.05, 0.0, 14.92], [5.39, 2.7, 14.92], [1.91, 6.74, 16.5], [5.72, 6.74, 16.5], [1.91, 1.35, 16.5], [5.72, 1.35, 16.5], [3.81, 8.09, 16.5], [0.0, 5.39, 16.5], [0.0, 2.23, 16.5], [3.81, 0.46, 16.5], [0.0, 8.55, 16.5], [3.81, 4.93, 16.5], [1.58, 0.0, 18.08], [2.23, 2.7, 18.08], [5.39, 2.7, 18.08], [6.05, 0.0, 18.08], [0.0, 4.04, 18.4], [3.81, 9.44, 18.4], [0.0, 9.44, 18.4], [3.81, 4.04, 18.4], [6.05, 8.09, 18.73], [5.39, 5.39, 18.73], [2.23, 5.39, 18.73], [1.58, 8.09, 18.73], [5.72, 1.35, 20.31], [1.91, 1.35, 20.31], [5.72, 6.74, 20.31], [1.91, 6.74, 20.31], [0.0, 2.7, 20.31], [3.81, 0.0, 20.31], [3.81, 7.63, 20.31], [0.0, 5.85, 20.31], [3.81, 3.16, 20.31], [0.0, 10.32, 20.31], [5.39, 5.39, 21.87], [6.03, 8.11, 21.87], [1.59, 8.11, 21.87], [2.24, 5.4, 21.87], [3.82, 9.32, 22.13], [-0.0, 4.05, 22.35], [3.81, 4.11, 22.35], [-0.0, 9.36, 22.14], [2.24, 2.71, 22.64], [1.61, 10.75, 22.53], [6.01, 10.75, 22.52], [5.38, 2.71, 22.64], [1.93, 6.72, 24.18], [5.7, 6.71, 24.19], [1.82, 1.23, 24.03], [5.8, 1.22, 24.04], [3.81, 8.28, 24.15], [0.01, 5.5, 24.1], [7.62, 2.14, 24.12], [3.81, 0.72, 24.37], [0.0, 8.53, 24.04], [3.81, 5.17, 24.13], [1.49, 10.79, 25.64], [6.15, 10.78, 25.63], [3.77, 9.57, 26.0], [0.02, 9.3, 25.85], [5.91, 8.09, 26.18], [1.74, 8.16, 26.18], [2.49, 7.95, 49.22], [3.23, 10.5, 48.36], [5.9, 10.31, 47.29], [1.27, 9.73, 45.43], [4.53, 8.73, 44.46], [4.67, 1.34, 43.47], [2.56, 7.93, 41.69], [3.26, 10.53, 40.7], [5.94, 10.33, 39.71], [1.29, 9.73, 37.93], [4.53, 8.73, 36.95], [4.67, 1.34, 35.95], [2.56, 7.93, 34.18], [3.26, 10.53, 33.19], [5.96, 10.33, 32.24], [1.3, 9.73, 30.47], [4.37, 8.82, 29.52], [4.59, 1.51, 28.43], [5.03, 4.36, 49.22], [5.77, 6.91, 48.36], [0.81, 6.71, 47.29], [3.81, 6.13, 45.43], [7.07, 5.14, 44.46], [7.21, 8.53, 43.47], [5.1, 4.34, 41.69], [5.8, 6.93, 40.7], [0.86, 6.74, 39.71], [3.83, 6.14, 37.93], [7.07, 5.14, 36.95], [7.21, 8.53, 35.95], [5.1, 4.34, 34.18], [5.8, 6.93, 33.19], [0.87, 6.72, 32.23], [3.75, 6.1, 30.31], [7.01, 5.17, 29.38], [7.13, 8.49, 28.69], [7.57, 0.76, 49.22], [0.69, 3.31, 48.36], [3.36, 3.12, 47.29], [6.35, 2.54, 45.43], [1.98, 1.54, 44.46], [2.13, 4.94, 43.47], [7.64, 0.75, 41.69], [0.71, 3.34, 40.7], [3.4, 3.14, 39.71], [6.37, 2.54, 37.93], [1.98, 1.54, 36.95], [2.13, 4.94, 35.95], [7.64, 0.75, 34.18], [0.71, 3.34, 33.19], [3.42, 3.13, 32.21], [6.39, 2.52, 30.36], [1.94, 1.62, 29.4], [2.04, 4.99, 28.41]], "largest_force_eV_per_A": 0.022}, "notes_on_the_results": {"warnings": ["La₂Zr₂O₇'s bare levels, and so the dipole, are those of its partly filled plane, and may be far from a real surface's. So may the line-up, where the crystals hardly bond."]}, "run_times": ["structure search with the learned potential PET-MAD and D3 (164 atoms): 393 s on 16 vCPUs (AMD EPYC).", "r²SCAN+rVV10 potentials and edges of a bulk crystal in our DFT code, 2 runs (3 to 22 atoms): 4 to 9 s each on 16 vCPUs (AMD EPYC).", "HSE06 band edges of a bulk crystal in our DFT code (22 atoms): 13 s on 60 vCPUs (AMD EPYC).", "HSE06 band edges of a bulk crystal in our DFT code (3 atoms): 7 s on 16 vCPUs (AMD EPYC).", "r²SCAN+rVV10 relaxation of a slab in our DFT code, 3 runs (54 to 164 atoms): 95 to 1,552 s each on 16 vCPUs (Intel Xeon).", "r²SCAN+rVV10 single point of a slab in our DFT code, 3 runs (54 to 164 atoms): 48 to 351 s each on 16 vCPUs (AMD EPYC, Intel Xeon)."]}